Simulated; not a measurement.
{"material": "R-3c CaCO₃(0001) on P6₃22 BaAl₂O₄(0001)", "family": "junctions of semiconductors and insulators", "design": {"substrate": "BaAl2O4", "film": "CaCO3", "fit": 1}, "method": "One abrupt interface between two stoichiometric slabs in vacuum, at 0 K, with the film strained to the substrate. Indices are on the axes of each space group's standard setting. Each crystal was relaxed beforehand in r²SCAN+rVV10 in VASP. The learned potential PET-MAD ranked its faces and endings, and with D3 chose the arrangement, and but for magnetic metals and some other magnets set the film's thinning and inner displacements and each slab's far face, which DFT holds as they are. r²SCAN+rVV10 in our DFT code (PAW, 480 eV, dipole correction) relaxed up to 6 Å on each side of the interface, and the same atoms of each slab alone, for up to three pairs of endings. The values are those of the pair with the highest work of separation less the cost of its two cuts, which is the potential's less what the bare slabs gain in DFT. Band edges are those of the unstrained bulk crystals in HSE06, plus any spin–orbit shift from r²SCAN in VASP, lined up by the atoms' potentials in each slab's middle, and followed to the interface along any field there.", "check_against_measurements": {"summary": "The valence offsets were compared with published measurements on 103 pairs, whatever face was measured, and the conduction offsets on 40, many of them derived from measured gaps. They were 0.91 and 0.93 eV off (root mean square). Half of the valence offsets were within 0.38 eV, but 19 missed by over 1 eV, and the worst by 3.9 eV. Sorted afterwards, those with a face that is said to be made neutral by a partly filled plane, or with a warning of a field, did no better than predicting no change, and those with a gap of over 6 eV were about 1.2 eV off. The work and the dipole are unchecked. About a fifth of the library was added after this comparison: most of its magnets, ordered alloys and semimetals, every crystal of over 24 atoms, and those with Pr, Nd or a noble gas.", "properties": {"valence offset": {"bar": "missed, with a mean error in a change of 0.92 eV, against a bar of 0.35 and 1.76 for predicting no change", "least_change_taken_as_resolved": "0.95 eV"}, "conduction offset": {"bar": "missed, with a mean error in a change of 0.70 eV, against a bar of 0.35 and 1.42 for predicting no change", "least_change_taken_as_resolved": "0.95 eV"}}}, "known_limit": "Our DFT code often warns that a k-mesh, which is shifted off Γ, lacks the crystal's symmetry. For 107 bulk crystals with that warning, the HSE06 gaps were within 0.1 eV of VASP's. Its effect on the slabs is untested.", "warnings": ["Nothing tests how far the two crystals would react in time, or whether this interface could be grown. Other faces, endings or oxygen contents can give very different values."], "caution": "Some of these results are doubtful; see the notes after them.", "substrate": {"formula": "BaAl2O4", "space_group": "P6_322", "lattice_lengths_A": [5.183, 5.183, 8.867], "face": "(0001)", "cells_in_the_ending": 1, "outer_planes_before_relaxing": "Al, O₃ at 0.5 Å, Al at 1.0 Å, BaO at 2.7 Å", "on_the_relaxed_bare_face": "each element's outermost atom lies at a depth of 0.0 Å for Al, 0.2 Å for O and 2.4 Å for Ba", "hse06_gap_eV": 5.63, "r2scan_rvv10_gap_without_spin_orbit_coupling_eV": 4.43, "spin_orbit_coupling_included": true, "bare_ionisation_energy_eV": 7.17, "bare_electron_affinity_eV": 1.54}, "film": {"formula": "CaCO3", "space_group": "R-3c", "lattice_lengths_A": [5.006, 5.006, 16.782], "face": "(0001)", "cells_in_the_ending": 2, "outer_planes_before_relaxing": "Ca, C₂O₆ at 1.4 Å, Ca₂ at 2.8 Å", "on_the_relaxed_bare_face": "each element's outermost atom lies at a depth of 0.0 Å for Ca, 0.0 Å for O and 0.2 Å for C", "note": "The lattice lengths are the unstrained crystal's, and the bare levels the strained film's.", "hse06_gap_eV": 7.13, "r2scan_rvv10_gap_without_spin_orbit_coupling_eV": 5.76, "spin_orbit_coupling_included": false, "bare_ionisation_energy_eV": 7.6, "bare_electron_affinity_eV": 0.46}, "fit": "2 cells of CaCO₃(0001) on 2 of BaAl₂O₄(0001), with [11-20] along [11-20], in 46.5 Å² and 140 atoms; the film is strained by +3.5% and +3.5% in the plane and −5.5% along its normal", "values": {"valence_offset_eV": -0.12, "conduction_offset_eV": 1.38, "work_of_separation_J_per_m2": 1.63, "shortest_distance_across_A": 1.84, "interface_dipole_eV": 0.31, "alignment": "between types I and II, as the two valence edges are nearly level"}, "standard_errors": {}, "definitions": {"valence_offset_eV": "The film's valence edge less the substrate's.", "conduction_offset_eV": "The film's conduction edge less the substrate's.", "work_of_separation_J_per_m2": "The energy to part the interface into two relaxed slabs, with the film still strained.", "shortest_distance_across_A": "The shortest distance between an atom of the substrate and one of the film.", "interface_dipole_eV": "How far joining raises the film's levels against the substrate's, from where a common vacuum level puts them."}, "search": ["the learned potential PET-MAD, with D3's dispersion, relaxed 128 placings of 4 pairs of endings, and has a work of separation of 1.66 J/m² for this one", "BaAl₂O₄ ends, before relaxing and in one cell of its face, in Al, O₃ at 0.5 Å, Al at 1.0 Å, BaO at 2.7 Å", "CaCO₃(0001) is made neutral by a partly filled outer plane, and ends, before relaxing and in 2 cells of its face, in Ca, C₂O₆ at 1.4 Å, Ca₂ at 2.8 Å"], "other_endings": ["in the same DFT with BaAl₂O₄ ending in BaO, Al at 1.7 Å, O₃ at 2.2 Å, Al at 2.7 Å and CaCO₃ ending in CO₃, Ca₂ at 1.4 Å, C₂O₆ at 2.8 Å, which ranks 0.44 J/m² behind: valence offset +0.33 eV, conduction offset +1.83 eV, dipole +2.04 eV and work of separation 1.24 J/m², with a bare ionisation energy of 6.13 eV for BaAl₂O₄, a bare ionisation energy of 7.84 eV for CaCO₃ and Ca–O nearest across (its joined cell's furthest atom, of O, moved 0.90 Å)", "in the same DFT with BaAl₂O₄ ending in BaO, Al at 1.7 Å, O₃ at 2.2 Å, Al at 2.7 Å, which ranks 0.44 J/m² behind: valence offset −2.10 eV, conduction offset −0.60 eV, dipole −0.63 eV and work of separation 1.18 J/m², with a bare ionisation energy of 6.13 eV for BaAl₂O₄ and Ca–O nearest across (its joined cell's furthest atom, of Ca, moved 0.90 Å)"], "bonding": "shortest distance across 1.84 Å (O–Al, the film's atom first); contacts within 1.17 times their covalent radii and 0.7 Å of both atoms' shortest: O–Al 4.3 per nm² at 1.84–1.88 Å, Ca–O 6.4 per nm² at 2.25–2.32 Å", "structure": {"cell_A": [[5.183, 0.0, 0.0], [0.0, 8.978, 0.0], [0.0, 0.0, 53.76]], "symbols": "Ba O Al O O O Al Ba O Al O O O Al Ba O Al O O O Al Ba O Al O O O Al Ba O Al O O O Al Ba O Al O O O Al Ba O Al O O O Al Ba O Al O O O Al Ba O Al O O O Al Ba O Al O O O Al Ca C O O O C O O O Ca Ca C O O O C O O O Ca Ca C O O O C O O O Ca Ca C O O O C O O O Ca Ca C O O O C O O O Ca Ca C O O O C O O O Ca Ca C O O O C O O O Ca", "substrate_atoms": 70, "positions_from_the_learned_potential_A": [[5.18, 8.98, 7.51], [2.6, 1.5, 7.25], [2.59, 1.5, 8.98], [3.5, 2.91, 9.56], [0.91, 1.58, 9.56], [0.77, 4.5, 9.57], [5.18, 2.99, 10.04], [5.18, 0.0, 11.78], [0.0, 2.99, 11.78], [-0.0, 2.99, 13.52], [4.41, 4.49, 14.0], [4.27, 1.58, 14.0], [1.68, 2.91, 14.0], [2.59, 1.5, 14.48], [0.0, 0.0, 16.22], [2.59, 1.5, 16.22], [2.59, 1.5, 17.96], [3.5, 2.91, 18.43], [0.91, 1.58, 18.43], [0.77, 4.49, 18.43], [-0.0, 2.99, 18.91], [0.0, 0.0, 20.65], [-0.0, 2.99, 20.65], [-0.0, 2.99, 22.39], [4.41, 4.49, 22.87], [4.27, 1.58, 22.87], [1.68, 2.91, 22.87], [2.59, 1.5, 23.36], [5.15, 8.96, 24.96], [2.61, 1.4, 25.1], [2.47, 1.47, 26.84], [3.42, 2.81, 27.38], [0.75, 1.63, 27.14], [0.57, 4.51, 27.22], [5.07, 3.05, 27.77], [2.59, 4.49, 7.51], [0.01, 5.98, 7.25], [5.18, 5.99, 8.98], [0.9, 7.4, 9.56], [3.51, 6.07, 9.56], [3.36, 0.01, 9.57], [2.59, 7.48, 10.04], [2.59, 4.49, 11.78], [2.59, 7.48, 11.78], [2.59, 7.48, 13.52], [1.82, 0.0, 14.0], [1.68, 6.07, 14.0], [4.27, 7.4, 14.0], [-0.0, 5.99, 14.48], [2.59, 4.49, 16.22], [-0.0, 5.99, 16.22], [-0.0, 5.99, 17.96], [0.91, 7.4, 18.43], [3.5, 6.07, 18.43], [3.36, 0.0, 18.43], [2.59, 7.48, 18.91], [2.59, 4.49, 20.65], [2.59, 7.48, 20.65], [2.59, 7.48, 22.39], [1.82, 0.0, 22.87], [1.68, 6.07, 22.87], [4.27, 7.4, 22.87], [0.01, 5.99, 23.36], [2.48, 4.47, 25.21], [0.12, 6.14, 25.09], [5.05, 6.04, 26.82], [0.71, 7.42, 27.55], [3.33, 6.17, 27.02], [3.1, 8.93, 27.46], [2.42, 7.35, 27.86], [1.29, 8.05, 46.51], [1.45, 1.84, 46.26], [4.21, 7.94, 46.15], [2.47, 1.03, 46.36], [2.79, 6.25, 46.13], [4.01, 6.66, 46.13], [1.6, 3.05, 45.98], [5.02, 5.9, 46.16], [0.3, 1.27, 46.44], [4.03, 0.84, 44.77], [1.44, 4.91, 44.84], [3.99, 3.68, 43.42], [0.82, 7.05, 43.52], [3.42, 4.83, 43.45], [2.76, 8.15, 43.47], [1.48, 8.15, 43.48], [3.28, 2.61, 43.42], [0.85, 0.3, 43.53], [0.09, 3.58, 43.4], [4.03, 6.65, 42.11], [1.44, 2.16, 42.11], [4.03, 0.67, 40.79], [2.09, 6.28, 40.79], [4.66, 8.52, 40.79], [0.15, 5.14, 40.78], [1.44, 5.16, 40.79], [4.68, 1.79, 40.79], [2.06, 4.03, 40.79], [2.74, 0.65, 40.78], [1.43, 8.14, 39.47], [4.03, 3.65, 39.47], [1.43, 2.16, 38.15], [3.38, 5.52, 38.15], [0.8, 3.28, 38.15], [0.13, 6.66, 38.14], [4.02, 6.64, 38.15], [0.78, 1.03, 38.15], [3.39, 7.77, 38.15], [2.72, 2.17, 38.14], [1.44, 5.15, 36.82], [4.03, 0.66, 36.82], [1.44, 8.15, 35.5], [4.68, 4.78, 35.5], [2.06, 7.03, 35.5], [2.74, 3.65, 35.5], [4.03, 3.66, 35.5], [2.09, 0.29, 35.5], [4.66, 2.54, 35.5], [0.15, 8.14, 35.5], [4.02, 6.63, 34.18], [1.44, 2.18, 34.15], [4.04, 0.68, 32.83], [0.75, 4.05, 32.87], [3.37, 1.78, 32.78], [2.69, 5.18, 32.8], [1.4, 5.16, 32.83], [3.41, 8.53, 32.89], [0.75, 6.28, 32.83], [0.14, 0.71, 32.79], [4.0, 3.7, 31.45], [1.5, 8.14, 31.59], [3.95, 6.75, 30.1], [2.04, 3.14, 30.41], [4.23, 5.55, 30.19], [0.05, 2.57, 29.58], [1.29, 2.24, 30.06], [4.75, 7.7, 30.4], [1.54, 0.99, 30.1], [2.73, 7.14, 29.66], [4.95, 0.22, 28.7]], "relaxed_positions_A": [[5.18, 8.98, 7.51], [2.6, 1.5, 7.25], [2.59, 1.5, 8.98], [3.5, 2.91, 9.56], [0.91, 1.58, 9.56], [0.77, 4.5, 9.57], [5.18, 2.99, 10.04], [5.18, 0.0, 11.78], [0.0, 2.99, 11.78], [0.0, 2.99, 13.52], [4.41, 4.49, 14.0], [4.27, 1.58, 14.0], [1.68, 2.91, 14.0], [2.59, 1.5, 14.48], [0.0, 0.0, 16.22], [2.59, 1.5, 16.22], [2.59, 1.5, 17.96], [3.5, 2.91, 18.43], [0.91, 1.58, 18.43], [0.77, 4.49, 18.43], [0.0, 2.99, 18.91], [0.0, 0.0, 20.65], [0.0, 2.99, 20.65], [0.0, 2.99, 22.39], [4.41, 4.49, 22.87], [4.27, 1.58, 22.87], [1.68, 2.91, 22.87], [2.59, 1.5, 23.35], [5.15, 8.96, 24.95], [2.6, 1.41, 25.1], [2.47, 1.47, 26.84], [3.41, 2.8, 27.39], [0.75, 1.63, 27.15], [0.57, 4.5, 27.21], [5.07, 3.05, 27.77], [2.59, 4.49, 7.51], [0.01, 5.98, 7.25], [5.18, 5.99, 8.98], [0.9, 7.4, 9.56], [3.51, 6.07, 9.56], [3.36, 0.01, 9.57], [2.59, 7.48, 10.04], [2.59, 4.49, 11.78], [2.59, 7.48, 11.78], [2.59, 7.48, 13.52], [1.82, 0.0, 14.0], [1.68, 6.07, 14.0], [4.27, 7.4, 14.0], [0.0, 5.99, 14.48], [2.59, 4.49, 16.22], [0.0, 5.99, 16.22], [0.0, 5.99, 17.96], [0.91, 7.4, 18.43], [3.5, 6.07, 18.43], [3.36, 0.0, 18.43], [2.59, 7.48, 18.91], [2.59, 4.49, 20.65], [2.59, 7.48, 20.65], [2.59, 7.48, 22.39], [1.82, 0.0, 22.87], [1.68, 6.07, 22.87], [4.27, 7.4, 22.87], [0.01, 5.99, 23.36], [2.48, 4.47, 25.17], [0.12, 6.15, 25.09], [5.05, 6.03, 26.82], [0.7, 7.41, 27.56], [3.33, 6.16, 27.02], [3.09, 8.92, 27.45], [2.41, 7.34, 27.86], [1.3, 8.05, 46.49], [1.45, 1.84, 46.24], [4.21, 7.94, 46.13], [2.48, 1.03, 46.34], [2.79, 6.25, 46.11], [4.01, 6.66, 46.11], [1.6, 3.05, 45.96], [5.03, 5.9, 46.14], [0.31, 1.27, 46.42], [4.03, 0.84, 44.75], [1.44, 4.9, 44.82], [4.0, 3.68, 43.4], [0.82, 7.05, 43.5], [3.43, 4.83, 43.43], [2.77, 8.15, 43.45], [1.48, 8.15, 43.46], [3.28, 2.61, 43.4], [0.85, 0.3, 43.51], [0.09, 3.58, 43.38], [4.03, 6.65, 42.09], [1.44, 2.16, 42.09], [4.03, 0.67, 40.77], [2.09, 6.28, 40.77], [4.66, 8.52, 40.76], [0.16, 5.14, 40.76], [1.44, 5.16, 40.77], [4.68, 1.79, 40.77], [2.07, 4.03, 40.76], [2.75, 0.65, 40.76], [1.44, 8.14, 39.45], [4.03, 3.65, 39.45], [1.44, 2.15, 38.13], [3.38, 5.52, 38.13], [0.81, 3.28, 38.13], [0.13, 6.66, 38.12], [4.03, 6.64, 38.13], [0.79, 1.03, 38.13], [3.4, 7.76, 38.13], [2.72, 2.17, 38.12], [1.44, 5.15, 36.8], [4.03, 0.66, 36.8], [1.44, 8.15, 35.48], [4.68, 4.78, 35.48], [2.07, 7.03, 35.48], [2.75, 3.65, 35.47], [4.03, 3.66, 35.48], [2.09, 0.29, 35.48], [4.66, 2.54, 35.48], [0.16, 8.13, 35.47], [4.03, 6.63, 34.16], [1.45, 2.18, 34.13], [4.04, 0.68, 32.82], [0.75, 4.05, 32.86], [3.38, 1.78, 32.78], [2.69, 5.18, 32.79], [1.4, 5.16, 32.82], [3.42, 8.53, 32.89], [0.76, 6.28, 32.83], [0.15, 0.7, 32.79], [4.01, 3.7, 31.43], [1.51, 8.13, 31.57], [3.95, 6.75, 30.1], [2.05, 3.14, 30.41], [4.23, 5.55, 30.19], [0.05, 2.57, 29.58], [1.3, 2.24, 30.06], [4.75, 7.71, 30.41], [1.54, 0.98, 30.1], [2.74, 7.15, 29.66], [4.93, 0.23, 28.7]], "largest_force_eV_per_A": 0.05}, "notes_on_the_results": {"warnings": ["In the slab of CaCO₃, the elements' potentials have shifted from the bulk's by amounts that differ by 0.37 eV, and their mean places its edges.", "CaCO₃'s bare levels, and so the dipole, are those of its partly filled plane, and may be far from a real surface's. So may the line-up, where the crystals hardly bond."]}, "run_times": ["structure search with the learned potential PET-MAD and D3 (140 atoms): 807 s on 16 vCPUs (AMD EPYC).", "r²SCAN+rVV10 potentials and edges of a bulk crystal in our DFT code, 2 runs (10 to 14 atoms): 6 to 12 s each on 16 vCPUs (AMD EPYC, Intel Xeon).", "HSE06 band edges of a bulk crystal in our DFT code, 2 runs (10 to 14 atoms): 6 to 11 s each on 16 vCPUs (AMD EPYC).", "r²SCAN+rVV10 relaxation of a slab in our DFT code, 7 runs (70 to 140 atoms): 42 to 508 s each on 16 vCPUs (Intel Xeon).", "r²SCAN+rVV10 single point of a slab in our DFT code, 7 runs (70 to 140 atoms): 32 to 166 s each on 16 vCPUs (Intel Xeon)."]}